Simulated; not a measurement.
{"material": "Fm-3m Co₂FeAl(110) on Pnma SrTa₂O₆(100)", "family": "metals on semiconductors and insulators", "design": {"substrate": "SrTa2O6", "film": "Co2FeAl", "fit": 1}, "method": "One abrupt interface between two stoichiometric slabs in vacuum, at 0 K, with the film strained to the substrate. Indices are on the axes of each space group's standard setting. Each crystal was relaxed beforehand in r²SCAN+rVV10 in VASP. The learned potential PET-MAD ranked its faces and endings, and with D3 chose the arrangement, and but for magnetic metals and some other magnets set the film's thinning and inner displacements and each slab's far face, which DFT holds as they are. r²SCAN+rVV10 in our DFT code (PAW, 480 eV, dipole correction) relaxed up to 6 Å on each side of the interface, and the same atoms of each slab alone, for up to three pairs of endings. The values are those of the pair with the highest work of separation less the cost of its two cuts, which is the potential's less what the bare slabs gain in DFT. Band edges are those of the unstrained bulk crystals in HSE06, plus any spin–orbit shift from r²SCAN in VASP, lined up by the atoms' potentials in each slab's middle, and followed to the interface along any field there.", "check_against_measurements": {"summary": "The barriers were compared with published measurements on 249 pairs, whatever face was measured and with a pair's two barriers related by its measured gap, and were 0.45 eV off for electrons and 0.53 for holes (root mean square), with the largest misses on wide gaps. Their differences between two substrates under one metal beat predicting none, though for electrons only narrowly without the gaps of over 5 eV, but those between two metals on one substrate didn't: they were 0.44 eV off against 0.38, though 70% of those measured at 0.2 eV or more had the right sign. The works were compared with those of 62 pairs, mostly from liquid drops on ceramics or glass and then raised by 28% (the median by which the solid metals' calculated surface energies exceed their liquids' measured surface tensions), and were 0.76 J/m² too high on average, most of all on nitrides, SiC and diamond, and their differences were worse than predicting none (1.04 against 0.54 J/m²). The dipole is unchecked. Where two metals' barriers were calculated to differ by 0.65 eV or more, the measured difference was typically a third of that, so a ranking of metals is the calculation's, and may not hold in real contacts. The 25 electron barriers that were calculated at 0.6 eV or less, with 1.5 eV or more for holes, were 0.5 eV too low on average. About a fifth of the library was added after this comparison: most of its magnets, ordered alloys and semimetals, every crystal of over 24 atoms, and those with Pr, Nd or a noble gas. Eleven electron barriers with those metals, seven of them Cr's, were then 0.77 eV off, or 0.43 without Cr on BN, which was 2.2 eV too low. Three more were stopped unfinished.", "properties": {"electron barrier": {"bar": "missed, with an error in a change of substrate of 0.63 eV, against a bar of 0.40 and 1.31 for predicting no change", "least_change_taken_as_resolved": "0.65 eV"}, "hole barrier": {"bar": "missed, with an error in a change of substrate of 0.80 eV, against a bar of 0.40 and 1.71 for predicting no change", "least_change_taken_as_resolved": "0.8 eV"}}, "failed": {"a barrier's change between two metals on one substrate": "an error of 0.44 eV, against a bar of 0.40 and 0.38 for predicting no change", "work of separation": "an error in a change of 1.04 J/m², against a bar of 0.45 and 0.54 for predicting no change"}}, "known_limit": "Against measurements of liquid metals on crystals with a gap, this method's works of separation did worse than predicting no change. They are those of ideal, clean faces, and can be many times the measured ones, above all on diamond, SiC and nitrides.", "warnings": ["Only those faces of SrTa₂O₆ that have small cells were tried, so it may have one of lower energy.", "Nothing tests how far the two crystals would react in time, or whether this interface could be grown. Other faces, endings or oxygen contents can give very different values."], "caution": "Some of these results are doubtful; see the notes after them.", "substrate": {"formula": "SrTa2O6", "space_group": "Pnma", "lattice_lengths_A": [11.004, 7.622, 5.608], "face": "(100)", "cells_in_the_ending": 1, "outer_planes_before_relaxing": "SrO₂, Ta₂O₂ at 1.3 Å, O₂ at 2.1 Å, O₂ at 2.9 Å", "on_the_relaxed_bare_face": "each element's outermost atom lies at a depth of 0.0 Å for O, 0.4 Å for Sr and 1.6 Å for Ta", "hse06_gap_eV": 4.8, "r2scan_rvv10_gap_without_spin_orbit_coupling_eV": 3.81, "spin_orbit_coupling_included": true, "bare_ionisation_energy_eV": 7.84, "bare_electron_affinity_eV": 3.03}, "film": {"formula": "Co2FeAl", "space_group": "Fm-3m", "lattice_lengths_A": [5.644, 5.644, 5.644], "face": "(110)", "cells_in_the_ending": 1, "outer_planes_before_relaxing": "Co₂FeAl, Co₂FeAl at 2.0 Å", "on_the_relaxed_bare_face": "each element's outermost atom lies at a depth of 0.0 Å for Al, 0.1 Å for Co and 0.2 Å for Fe", "note": "The lattice lengths are the unstrained crystal's, and the bare levels the strained film's.", "bare_work_function_eV": 4.89}, "fit": "2 cells of Co₂FeAl(110) on 1 of SrTa₂O₆(100), with [001] along [001], in 42.7 Å² and 120 atoms; the film is strained by −0.6% and −4.5% in the plane and +2.8% along its normal", "values": {"electron_barrier_eV": 0.24, "hole_barrier_eV": 4.56, "work_of_separation_J_per_m2": 0.89, "shortest_distance_across_A": 1.99, "interface_dipole_eV": 1.62}, "standard_errors": {"electron_barrier_eV": 0.2, "hole_barrier_eV": 0.2, "interface_dipole_eV": 0.2}, "definitions": {"electron_barrier_eV": "The substrate's conduction edge less the Fermi level.", "hole_barrier_eV": "The Fermi level less the substrate's valence edge.", "work_of_separation_J_per_m2": "The energy to part the interface into two relaxed slabs, with the film still strained.", "shortest_distance_across_A": "The shortest distance between an atom of the substrate and one of the film.", "interface_dipole_eV": "How far joining raises the film's levels against the substrate's, from where a common vacuum level puts them.", "standard_errors": "Rough allowances for tied endings, a field in a slab, charge in r²SCAN's bands or a semimetal's gap on the k-mesh. They aren't statistical, and leave out the method's own error."}, "search": ["the learned potential PET-MAD, with D3's dispersion, relaxed 32 placings, and has a work of separation of 1.24 J/m² for this one", "SrTa₂O₆ ends, before relaxing and in one cell of its face, in SrO₂, Ta₂O₂ at 1.3 Å, O₂ at 2.1 Å, O₂ at 2.9 Å", "Co₂FeAl ends, before relaxing and in one cell of its face, in Co₂FeAl, Co₂FeAl at 2.0 Å", "the potential has no spin, and was given Ni in place of Co and Cr in place of Fe", "in the search, ferromagnetic Co₂FeAl kept its bulk's structure throughout"], "other_endings": [], "bonding": "shortest distance across 1.99 Å (Fe–O, the film's atom first); contacts within 1.17 times their covalent radii and 0.7 Å of both atoms' shortest: Fe–O 4.7 per nm² at 1.99 Å, Co–Sr 2.3 per nm² at 2.81 Å", "structure": {"cell_A": [[5.608, 0.0, 0.0], [0.0, 7.622, 0.0], [0.0, 0.0, 48.0]], "symbols": "O O Sr O Ta Ta O O O O O O Ta Ta O Sr O O O O Sr O Ta Ta O O O O O O Ta Ta O Sr O O O O Sr O Ta Ta O O O O O O Ta Ta O Sr O O O O Sr O Ta Ta O O O O O O Ta Ta O Sr O O Co Co Fe Al Co Co Fe Al Co Co Fe Al Co Co Fe Al Co Co Fe Al Co Co Fe Al Co Co Fe Al Co Co Fe Al Co Co Fe Al Co Co Fe Al Co Co Fe Al Co Co Fe Al", "substrate_atoms": 72, "positions_from_the_learned_potential_A": [[3.25, 0.17, 7.08], [3.26, 3.65, 7.09], [4.84, 1.91, 7.48], [1.99, 5.72, 8.53], [2.43, 7.59, 8.67], [2.44, 3.85, 8.67], [2.75, 1.91, 9.04], [0.53, 3.45, 9.05], [0.52, 0.36, 9.05], [3.59, 4.26, 10.15], [3.59, 7.18, 10.15], [0.25, 5.72, 10.81], [5.37, 0.01, 10.81], [5.37, 3.79, 10.81], [4.87, 1.91, 10.98], [2.58, 5.72, 12.01], [1.22, 0.27, 12.11], [1.22, 3.55, 12.11], [4.38, 7.36, 12.65], [4.38, 4.08, 12.65], [3.02, 1.91, 12.82], [0.79, 5.72, 13.81], [0.21, 7.59, 13.95], [0.21, 3.84, 13.95], [5.43, 1.91, 14.0], [2.02, 3.43, 14.72], [2.02, 0.38, 14.72], [4.83, 4.19, 15.54], [4.83, 7.24, 15.54], [2.62, 5.72, 16.27], [3.02, 0.03, 16.32], [3.02, 3.78, 16.32], [3.59, 1.91, 16.45], [0.21, 5.72, 17.45], [1.58, 0.26, 17.62], [1.58, 3.55, 17.62], [4.03, 7.36, 18.15], [4.03, 4.08, 18.15], [5.39, 1.91, 18.32], [2.01, 5.72, 19.31], [2.59, 7.59, 19.45], [2.59, 3.84, 19.45], [2.99, 1.91, 19.5], [0.78, 3.43, 20.23], [0.78, 0.38, 20.23], [3.59, 4.19, 21.05], [3.59, 7.24, 21.05], [0.18, 5.72, 21.77], [5.4, 0.03, 21.82], [5.4, 3.78, 21.82], [4.82, 1.91, 21.96], [2.59, 5.72, 22.95], [1.22, 0.26, 23.12], [1.22, 3.55, 23.12], [4.37, 7.34, 23.68], [4.37, 4.09, 23.68], [3.01, 1.91, 23.76], [0.78, 5.72, 24.91], [0.19, 7.61, 24.94], [0.2, 3.83, 24.94], [5.46, 1.91, 24.94], [2.04, 3.43, 25.74], [2.04, 0.38, 25.75], [4.9, 4.06, 26.59], [4.9, 7.37, 26.6], [2.96, 5.71, 27.3], [3.04, 0.09, 27.29], [3.04, 3.71, 27.29], [3.61, 1.9, 27.55], [0.45, 5.71, 27.99], [1.84, 0.1, 28.71], [1.84, 3.71, 28.71], [0.46, 7.62, 40.92], [3.26, 7.62, 40.92], [4.67, 1.9, 40.92], [1.86, 1.9, 40.92], [3.26, 1.9, 38.87], [0.46, 1.9, 38.87], [1.86, 7.62, 38.87], [4.67, 7.62, 38.87], [0.46, 7.62, 36.81], [3.26, 7.62, 36.81], [4.67, 1.9, 36.81], [1.86, 1.9, 36.81], [3.26, 1.9, 34.76], [0.46, 1.9, 34.76], [1.86, 7.62, 34.76], [4.67, 7.62, 34.76], [0.46, 7.62, 32.71], [3.26, 7.62, 32.71], [4.67, 1.9, 32.71], [1.86, 1.9, 32.71], [3.26, 1.9, 30.66], [0.46, 1.9, 30.66], [1.86, 7.62, 30.66], [4.67, 7.62, 30.66], [0.46, 3.81, 40.92], [3.26, 3.81, 40.92], [4.67, 5.71, 40.92], [1.86, 5.71, 40.92], [3.26, 5.71, 38.87], [0.46, 5.71, 38.87], [1.86, 3.81, 38.87], [4.67, 3.81, 38.87], [0.46, 3.81, 36.81], [3.26, 3.81, 36.81], [4.67, 5.71, 36.81], [1.86, 5.71, 36.81], [3.26, 5.71, 34.76], [0.46, 5.71, 34.76], [1.86, 3.81, 34.76], [4.67, 3.81, 34.76], [0.46, 3.81, 32.71], [3.26, 3.81, 32.71], [4.67, 5.71, 32.71], [1.86, 5.71, 32.71], [3.26, 5.71, 30.66], [0.46, 5.71, 30.66], [1.86, 3.81, 30.66], [4.67, 3.81, 30.66]], "relaxed_positions_A": [[3.25, 0.17, 7.08], [3.26, 3.65, 7.09], [4.84, 1.91, 7.48], [1.99, 5.72, 8.53], [2.43, 7.59, 8.67], [2.44, 3.85, 8.67], [2.75, 1.91, 9.04], [0.53, 3.45, 9.05], [0.52, 0.36, 9.05], [3.59, 4.26, 10.15], [3.59, 7.18, 10.15], [0.25, 5.72, 10.81], [5.37, 0.01, 10.81], [5.37, 3.79, 10.81], [4.87, 1.91, 10.98], [2.58, 5.72, 12.01], [1.22, 0.27, 12.11], [1.22, 3.55, 12.11], [4.38, 7.36, 12.65], [4.38, 4.08, 12.65], [3.02, 1.91, 12.82], [0.79, 5.72, 13.81], [0.21, 7.59, 13.95], [0.21, 3.84, 13.95], [5.43, 1.91, 14.0], [2.02, 3.43, 14.72], [2.02, 0.38, 14.72], [4.83, 4.19, 15.54], [4.83, 7.24, 15.54], [2.62, 5.72, 16.27], [3.02, 0.03, 16.32], [3.02, 3.78, 16.32], [3.59, 1.91, 16.45], [0.21, 5.72, 17.45], [1.58, 0.26, 17.62], [1.58, 3.55, 17.62], [4.03, 7.36, 18.15], [4.03, 4.08, 18.15], [5.39, 1.91, 18.32], [2.01, 5.72, 19.31], [2.59, 7.59, 19.45], [2.59, 3.84, 19.45], [2.99, 1.91, 19.5], [0.78, 3.43, 20.23], [0.78, 0.38, 20.23], [3.59, 4.19, 21.05], [3.59, 7.24, 21.05], [0.18, 5.72, 21.77], [5.4, 0.03, 21.82], [5.4, 3.78, 21.82], [4.82, 1.91, 21.96], [2.59, 5.72, 22.95], [1.22, 0.26, 23.12], [1.22, 3.55, 23.12], [4.38, 7.35, 23.65], [4.38, 4.09, 23.65], [3.02, 1.91, 23.79], [0.78, 5.72, 24.87], [0.2, 7.6, 24.96], [0.2, 3.83, 24.96], [5.43, 1.91, 24.95], [2.05, 3.43, 25.71], [2.04, 0.38, 25.71], [4.88, 4.1, 26.57], [4.88, 7.33, 26.57], [2.89, 5.72, 27.34], [3.0, 0.1, 27.31], [3.0, 3.71, 27.31], [3.61, 1.9, 27.52], [0.4, 5.72, 28.09], [1.71, 0.17, 28.62], [1.71, 3.64, 28.62], [0.44, 7.62, 40.85], [3.25, 7.62, 40.85], [4.65, 1.9, 40.85], [1.84, 1.9, 40.85], [3.25, 1.9, 38.79], [0.44, 1.9, 38.79], [1.84, 7.62, 38.79], [4.65, 7.62, 38.79], [0.44, 7.62, 36.74], [3.25, 7.62, 36.74], [4.65, 1.9, 36.74], [1.84, 1.9, 36.74], [3.24, 1.9, 34.72], [0.45, 1.9, 34.73], [1.84, 7.62, 34.73], [4.65, 7.62, 34.73], [0.46, 7.62, 32.71], [3.23, 7.62, 32.7], [4.65, 1.9, 32.7], [1.85, 1.9, 32.7], [3.26, 1.9, 30.71], [0.45, 1.9, 30.72], [1.84, 7.61, 30.59], [4.65, 7.61, 30.71], [0.44, 3.81, 40.85], [3.25, 3.81, 40.85], [4.65, 5.71, 40.85], [1.84, 5.71, 40.85], [3.25, 5.71, 38.79], [0.44, 5.71, 38.79], [1.84, 3.81, 38.79], [4.65, 3.81, 38.79], [0.44, 3.81, 36.74], [3.25, 3.81, 36.74], [4.65, 5.71, 36.74], [1.84, 5.71, 36.74], [3.24, 5.71, 34.75], [0.44, 5.71, 34.75], [1.84, 3.8, 34.73], [4.65, 3.8, 34.73], [0.46, 3.8, 32.71], [3.23, 3.8, 32.7], [4.63, 5.71, 32.76], [1.86, 5.71, 32.75], [3.26, 5.71, 30.73], [0.41, 5.71, 30.89], [1.84, 3.82, 30.59], [4.65, 3.81, 30.71]], "largest_force_eV_per_A": 0.074}, "notes_on_the_results": {"warnings": ["The Fermi level has reached r²SCAN's own conduction band, whose carriers hold it back, so the barriers are less sure. The edges are read just behind the relaxed atoms."]}, "run_times": ["structure search with the learned potential PET-MAD and D3 (120 atoms): 297 s on 16 vCPUs (AMD EPYC).", "r²SCAN+rVV10 potentials and edges of a bulk crystal in our DFT code (36 atoms): 10 s on 16 vCPUs (AMD EPYC).", "HSE06 band edges of a bulk crystal in our DFT code (36 atoms): 20 s on 60 vCPUs (AMD EPYC).", "r²SCAN+rVV10 relaxation of a slab in our DFT code, 3 runs (48 to 120 atoms): 90 to 1,713 s each on 16 vCPUs (Intel Xeon).", "r²SCAN+rVV10 single point of a slab in our DFT code (120 atoms): 411 s on 60 vCPUs (Intel Xeon).", "r²SCAN+rVV10 single point of a slab in our DFT code, 2 runs (48 to 72 atoms): 105 to 111 s each on 16 vCPUs (Intel Xeon)."]}